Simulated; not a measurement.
{"material": "R-3 CaMgC₂O₆(10-14) on P2/c MgWO₄(110)", "family": "junctions of semiconductors and insulators", "design": {"substrate": "MgWO4", "film": "CaMgC2O6", "fit": 1}, "method": "One abrupt interface between two stoichiometric slabs in vacuum, at 0 K, with the film strained to the substrate. Indices are on the axes of each space group's standard setting. Each crystal was relaxed beforehand in r²SCAN+rVV10 in VASP. The learned potential PET-MAD ranked its faces and endings, and with D3 chose the arrangement, and but for magnetic metals and some other magnets set the film's thinning and inner displacements and each slab's far face, which DFT holds as they are. r²SCAN+rVV10 in our DFT code (PAW, 480 eV, dipole correction) relaxed up to 6 Å on each side of the interface, and the same atoms of each slab alone, for up to three pairs of endings. The values are those of the pair with the highest work of separation less the cost of its two cuts, which is the potential's less what the bare slabs gain in DFT. Band edges are those of the unstrained bulk crystals in HSE06, plus any spin–orbit shift from r²SCAN in VASP, lined up by the atoms' potentials in each slab's middle, and followed to the interface along any field there.", "check_against_measurements": {"summary": "The valence offsets were compared with published measurements on 103 pairs, whatever face was measured, and the conduction offsets on 40, many of them derived from measured gaps. They were 0.91 and 0.93 eV off (root mean square). Half of the valence offsets were within 0.38 eV, but 19 missed by over 1 eV, and the worst by 3.9 eV. Sorted afterwards, those with a face that is said to be made neutral by a partly filled plane, or with a warning of a field, did no better than predicting no change, and those with a gap of over 6 eV were about 1.2 eV off. The work and the dipole are unchecked. About a fifth of the library was added after this comparison: most of its magnets, ordered alloys and semimetals, every crystal of over 24 atoms, and those with Pr, Nd or a noble gas.", "properties": {"valence offset": {"bar": "missed, with a mean error in a change of 0.92 eV, against a bar of 0.35 and 1.76 for predicting no change", "least_change_taken_as_resolved": "0.95 eV"}, "conduction offset": {"bar": "missed, with a mean error in a change of 0.70 eV, against a bar of 0.35 and 1.42 for predicting no change", "least_change_taken_as_resolved": "0.95 eV"}}}, "known_limit": "Our DFT code often warns that a k-mesh, which is shifted off Γ, lacks the crystal's symmetry. For 107 bulk crystals with that warning, the HSE06 gaps were within 0.1 eV of VASP's. Its effect on the slabs is untested.", "warnings": ["Nothing tests how far the two crystals would react in time, or whether this interface could be grown. Other faces, endings or oxygen contents can give very different values."], "substrate": {"formula": "MgWO4", "space_group": "P2/c", "lattice_lengths_A": [4.658, 5.651, 4.908], "face": "(110)", "cells_in_the_ending": 1, "outer_planes_before_relaxing": "MgWO₂, O₂ at 0.8 Å, O₂ at 2.0 Å, MgWO₂ at 2.7 Å", "on_the_relaxed_bare_face": "each element's outermost atom lies at a depth of 0.0 Å for O, 0.7 Å for Mg and 0.8 Å for W", "hse06_gap_eV": 4.81, "r2scan_rvv10_gap_without_spin_orbit_coupling_eV": 3.78, "spin_orbit_coupling_included": true, "bare_ionisation_energy_eV": 8.39, "bare_electron_affinity_eV": 3.57}, "film": {"formula": "CaMgC2O6", "space_group": "R-3", "lattice_lengths_A": [4.799, 4.799, 15.788], "face": "(10-14)", "cells_in_the_ending": 1, "outer_planes_before_relaxing": "O₂, CaMgC₂O₂ at 0.9 Å, O₂ at 1.7 Å, O₂ at 3.0 Å", "on_the_relaxed_bare_face": "each element's outermost atom lies at a depth of 0.0 Å for O, 0.7 Å for C, 0.8 Å for Ca and 1.0 Å for Mg", "note": "The lattice lengths are the unstrained crystal's, and the bare levels the strained film's.", "hse06_gap_eV": 7.2, "r2scan_rvv10_gap_without_spin_orbit_coupling_eV": 5.84, "spin_orbit_coupling_included": false, "bare_ionisation_energy_eV": 8.19, "bare_electron_affinity_eV": 0.99}, "fit": "1 cell of CaMgC₂O₆(10-14) on 1 of MgWO₄(110), with [1-210] along [001], in 35.9 Å² and 142 atoms; the film is strained by +2.3% and −4.2% in the plane and +2.1% along its normal", "values": {"valence_offset_eV": -0.27, "conduction_offset_eV": 2.11, "work_of_separation_J_per_m2": 1.14, "shortest_distance_across_A": 2.05, "interface_dipole_eV": -0.47, "alignment": "straddling (type I), with the lower conduction edge in MgWO₄ and the higher valence edge in MgWO₄"}, "standard_errors": {}, "definitions": {"valence_offset_eV": "The film's valence edge less the substrate's.", "conduction_offset_eV": "The film's conduction edge less the substrate's.", "work_of_separation_J_per_m2": "The energy to part the interface into two relaxed slabs, with the film still strained.", "shortest_distance_across_A": "The shortest distance between an atom of the substrate and one of the film.", "interface_dipole_eV": "How far joining raises the film's levels against the substrate's, from where a common vacuum level puts them."}, "search": ["the learned potential PET-MAD, with D3's dispersion, relaxed 32 placings of 2 pairs of endings, and has a work of separation of 1.08 J/m² for this one", "MgWO₄ ends, before relaxing and in one cell of its face, in MgWO₂, O₂ at 0.8 Å, O₂ at 2.0 Å, MgWO₂ at 2.7 Å", "CaMgC₂O₆ ends, before relaxing and in one cell of its face, in O₂, CaMgC₂O₂ at 0.9 Å, O₂ at 1.7 Å, O₂ at 3.0 Å"], "other_endings": ["in the same DFT with MgWO₄ ending in O, O at 1.1 Å, MgWO₂ at 1.8 Å, MgWO₂ at 2.8 Å (the cut goes through a plane of O₂, and leaves it partly filled, with O), which ranks 0.42 J/m² behind: valence offset +0.40 eV, conduction offset +2.78 eV, dipole −0.95 eV and work of separation 0.81 J/m², with a bare ionisation energy of 9.53 eV for MgWO₄ and Mg–O nearest across (its joined cell's furthest atom, of O, moved 0.47 Å)"], "bonding": "shortest distance across 2.05 Å (O–Mg, the film's atom first); contacts within 1.17 times their covalent radii and 0.7 Å of both atoms' shortest: O–Mg 2.8 per nm² at 2.05 Å, Mg–O 2.8 per nm² at 2.06 Å, Ca–O 2.8 per nm² at 2.34 Å", "structure": {"cell_A": [[4.908, 0.0, 0.0], [-0.036, 7.323, 0.0], [0.0, 0.0, 56.0]], "symbols": "O O Mg W O O O O W Mg O O O O Mg W O O O O W Mg O O O O Mg W O O O O W Mg O O O O Mg W O O O O W Mg O O O O Mg W O O O O W Mg O O O O Mg W O O O O W Mg O O O O C O Ca Mg O C O O O O C O Ca Mg O C O O O O C O Ca Mg O C O O O O C O Ca Mg O C O O O O C O Ca Mg O C O O O O C O Ca Mg O C O O O O C O Ca Mg O C O O", "substrate_atoms": 72, "positions_from_the_learned_potential_A": [[4.14, 1.62, 7.05], [3.62, 5.77, 6.97], [3.89, 3.64, 7.63], [3.62, 0.05, 7.77], [1.95, 0.4, 8.16], [0.7, 4.31, 8.27], [4.42, 7.08, 9.34], [2.92, 3.34, 9.37], [1.34, 4.27, 9.91], [1.28, 0.54, 10.03], [2.04, 5.9, 10.17], [0.42, 2.38, 10.2], [4.67, 4.61, 10.95], [3.01, 1.11, 11.04], [3.74, 6.41, 11.2], [3.78, 2.71, 11.26], [2.24, 3.67, 11.75], [0.56, 0.01, 11.92], [4.51, 2.61, 12.89], [2.83, 6.28, 13.03], [1.28, 7.26, 13.54], [1.3, 3.54, 13.59], [2.05, 1.55, 13.76], [0.38, 5.35, 13.8], [4.67, 0.25, 14.6], [3.0, 4.04, 14.63], [3.75, 2.05, 14.81], [3.73, 5.66, 14.86], [2.18, 6.64, 15.37], [0.54, 2.99, 15.5], [4.47, 5.57, 16.49], [2.83, 1.92, 16.63], [1.28, 2.89, 17.14], [1.26, 6.5, 17.18], [2.02, 4.51, 17.36], [0.38, 0.99, 17.4], [4.64, 3.21, 18.19], [2.96, 7.0, 18.23], [3.72, 5.02, 18.4], [3.73, 1.3, 18.45], [2.18, 2.28, 18.96], [0.51, 5.95, 19.1], [4.47, 1.21, 20.08], [2.8, 4.88, 20.22], [1.24, 5.86, 20.73], [1.26, 2.14, 20.78], [2.02, 0.15, 20.95], [0.34, 3.95, 20.99], [4.6, 6.17, 21.78], [2.96, 2.64, 21.82], [3.72, 0.66, 22.0], [3.7, 4.26, 22.04], [2.15, 5.24, 22.55], [0.51, 1.59, 22.69], [4.44, 4.18, 23.67], [2.78, 0.52, 23.83], [1.23, 1.47, 24.32], [1.24, 5.1, 24.39], [1.98, 3.08, 24.56], [0.31, 6.91, 24.62], [4.58, 1.81, 25.38], [2.93, 5.61, 25.44], [3.7, 3.63, 25.55], [3.66, 7.23, 25.69], [2.13, 0.85, 26.22], [0.51, 4.43, 26.29], [4.37, 7.17, 27.29], [2.94, 3.72, 27.41], [1.3, 4.09, 27.84], [1.25, 0.49, 28.02], [1.26, 5.72, 28.67], [0.67, 2.52, 28.48], [3.52, 0.31, 49.03], [1.98, 4.24, 48.85], [2.97, 1.22, 48.36], [4.14, 4.62, 48.35], [0.52, 6.58, 48.2], [0.52, 3.02, 48.07], [1.67, 1.34, 48.34], [2.87, 4.8, 48.14], [3.68, 2.02, 47.62], [2.5, 5.63, 47.22], [1.11, 3.27, 46.16], [4.7, 7.03, 45.98], [0.61, 4.15, 45.36], [1.88, 0.27, 45.31], [3.09, 2.24, 45.31], [3.04, 5.93, 45.3], [4.24, 4.26, 45.27], [0.6, 0.37, 45.2], [1.38, 4.85, 44.62], [0.08, 1.17, 44.34], [3.61, 6.23, 43.35], [2.28, 2.56, 43.07], [3.09, 7.0, 42.47], [4.34, 3.11, 42.39], [0.62, 5.1, 42.37], [0.64, 1.44, 42.37], [1.81, 7.09, 42.34], [3.06, 3.21, 42.27], [3.92, 0.31, 41.67], [2.54, 3.97, 41.38], [1.18, 1.79, 40.43], [4.72, 5.45, 40.15], [0.66, 2.56, 39.55], [1.87, 6.0, 39.47], [3.1, 0.67, 39.45], [3.08, 4.33, 39.45], [4.29, 2.65, 39.42], [0.59, 6.09, 39.35], [1.45, 3.2, 38.75], [0.07, 6.85, 38.46], [3.62, 4.68, 37.51], [2.28, 1.01, 37.22], [3.1, 5.45, 36.63], [4.35, 1.57, 36.55], [0.63, 3.55, 36.53], [0.61, 7.21, 36.53], [1.82, 5.54, 36.5], [3.07, 1.66, 36.43], [3.89, 6.09, 35.83], [2.54, 2.42, 35.54], [1.21, 0.13, 34.57], [4.78, 3.85, 34.24], [0.7, 0.95, 33.73], [1.93, 4.4, 33.58], [3.09, 6.4, 33.57], [3.13, 2.72, 33.6], [4.34, 1.05, 33.61], [0.65, 4.53, 33.48], [1.48, 1.62, 32.97], [0.17, 5.39, 32.66], [3.62, 2.92, 31.65], [2.45, 6.69, 31.28], [3.25, 3.82, 30.79], [4.43, 0.05, 30.44], [0.7, 2.07, 30.78], [0.74, 5.68, 30.67], [1.98, 3.97, 30.58], [3.14, 0.06, 30.42], [4.11, 4.47, 30.14], [2.5, 0.81, 29.6]], "relaxed_positions_A": [[4.14, 1.62, 7.05], [3.62, 5.77, 6.97], [3.89, 3.64, 7.63], [3.62, 0.05, 7.77], [1.95, 0.4, 8.16], [0.7, 4.31, 8.27], [4.42, 7.08, 9.34], [2.92, 3.34, 9.37], [1.34, 4.27, 9.91], [1.28, 0.54, 10.03], [2.04, 5.9, 10.17], [0.42, 2.38, 10.2], [4.67, 4.61, 10.95], [3.01, 1.11, 11.04], [3.74, 6.41, 11.2], [3.78, 2.71, 11.26], [2.24, 3.67, 11.75], [0.56, 0.01, 11.92], [4.51, 2.61, 12.89], [2.83, 6.28, 13.03], [1.28, 7.26, 13.54], [1.3, 3.54, 13.59], [2.05, 1.55, 13.76], [0.38, 5.35, 13.8], [4.67, 0.25, 14.6], [3.0, 4.04, 14.63], [3.75, 2.05, 14.81], [3.73, 5.66, 14.86], [2.18, 6.64, 15.37], [0.54, 2.99, 15.5], [4.47, 5.57, 16.49], [2.83, 1.92, 16.63], [1.28, 2.89, 17.14], [1.26, 6.5, 17.18], [2.02, 4.51, 17.36], [0.38, 0.99, 17.4], [4.64, 3.21, 18.19], [2.96, 7.0, 18.23], [3.72, 5.02, 18.4], [3.73, 1.3, 18.45], [2.18, 2.28, 18.96], [0.51, 5.95, 19.1], [4.47, 1.21, 20.08], [2.8, 4.88, 20.22], [1.24, 5.86, 20.73], [1.26, 2.14, 20.78], [2.02, 0.15, 20.95], [0.34, 3.95, 20.99], [4.6, 6.17, 21.78], [2.96, 2.64, 21.82], [3.72, 0.66, 22.0], [3.7, 4.26, 22.04], [2.15, 5.24, 22.55], [0.51, 1.59, 22.69], [4.44, 4.18, 23.67], [2.78, 0.52, 23.83], [1.23, 1.47, 24.32], [1.24, 5.11, 24.38], [1.98, 3.08, 24.56], [0.31, 6.9, 24.61], [4.59, 1.81, 25.38], [2.93, 5.61, 25.44], [3.7, 3.62, 25.55], [3.66, 7.23, 25.69], [2.13, 0.85, 26.22], [0.51, 4.43, 26.29], [4.37, 7.17, 27.29], [2.95, 3.71, 27.42], [1.3, 4.1, 27.85], [1.25, 0.49, 28.01], [1.27, 5.72, 28.67], [0.67, 2.52, 28.49], [3.53, 0.31, 49.03], [1.98, 4.24, 48.84], [2.98, 1.21, 48.35], [4.14, 4.62, 48.34], [0.52, 6.58, 48.19], [0.52, 3.02, 48.06], [1.68, 1.34, 48.33], [2.88, 4.8, 48.14], [3.69, 2.02, 47.61], [2.5, 5.62, 47.21], [1.11, 3.27, 46.15], [4.7, 7.03, 45.97], [0.61, 4.14, 45.35], [1.88, 0.27, 45.3], [3.1, 2.24, 45.31], [3.04, 5.93, 45.3], [4.24, 4.26, 45.26], [0.6, 0.37, 45.19], [1.38, 4.85, 44.61], [0.09, 1.16, 44.33], [3.61, 6.23, 43.35], [2.28, 2.56, 43.06], [3.1, 7.0, 42.46], [4.34, 3.11, 42.39], [0.62, 5.1, 42.36], [0.64, 1.44, 42.36], [1.81, 7.08, 42.34], [3.06, 3.2, 42.26], [3.92, 0.31, 41.67], [2.54, 3.97, 41.37], [1.18, 1.79, 40.42], [4.72, 5.45, 40.14], [0.66, 2.56, 39.54], [1.88, 6.0, 39.46], [3.1, 0.66, 39.44], [3.08, 4.32, 39.44], [4.29, 2.65, 39.41], [0.59, 6.09, 39.34], [1.45, 3.2, 38.74], [0.07, 6.85, 38.45], [3.62, 4.68, 37.5], [2.29, 1.01, 37.22], [3.1, 5.45, 36.62], [4.35, 1.56, 36.54], [0.63, 3.55, 36.52], [0.61, 7.21, 36.52], [1.82, 5.54, 36.49], [3.07, 1.66, 36.42], [3.89, 6.09, 35.82], [2.55, 2.42, 35.53], [1.21, 0.12, 34.56], [4.79, 3.84, 34.24], [0.71, 0.94, 33.72], [1.93, 4.4, 33.59], [3.1, 6.41, 33.57], [3.14, 2.73, 33.6], [4.34, 1.05, 33.59], [0.66, 4.53, 33.49], [1.49, 1.62, 32.96], [0.16, 5.39, 32.66], [3.62, 2.93, 31.64], [2.44, 6.68, 31.29], [3.24, 3.82, 30.78], [4.43, 0.05, 30.45], [0.7, 2.06, 30.78], [0.73, 5.68, 30.66], [1.97, 3.96, 30.57], [3.14, 0.06, 30.43], [4.1, 4.48, 30.14], [2.49, 0.81, 29.62]], "largest_force_eV_per_A": 0.047}, "run_times": ["structure search with the learned potential PET-MAD and D3 (142 atoms): 453 s on 16 vCPUs (AMD EPYC).", "r²SCAN+rVV10 potentials and edges of a bulk crystal in our DFT code, 2 runs (10 to 12 atoms): 5 to 6 s each on 16 vCPUs (AMD EPYC).", "HSE06 band edges of a bulk crystal in our DFT code, 2 runs (10 to 12 atoms): 7 to 13 s each on 16 vCPUs (AMD EPYC, Intel Xeon).", "r²SCAN+rVV10 relaxation of a slab in our DFT code, 5 runs (70 to 142 atoms): 49 to 315 s each on 16 vCPUs (AMD EPYC).", "r²SCAN+rVV10 single point of a slab in our DFT code, 5 runs (70 to 142 atoms): 81 to 191 s each on 16 vCPUs (AMD EPYC, Intel Xeon)."]}